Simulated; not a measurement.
{"material": "Ibam SiS₂(100) on Pnma CaSc₂O₄(100)", "family": "junctions of semiconductors and insulators", "design": {"substrate": "CaSc2O4", "film": "SiS2", "fit": 1}, "method": "One abrupt interface between two stoichiometric slabs in vacuum, at 0 K, with the film strained to the substrate. Indices are on the axes of each space group's standard setting. Each crystal was relaxed beforehand in r²SCAN+rVV10 in VASP. The learned potential PET-MAD ranked its faces and endings, and with D3 chose the arrangement, and but for magnetic metals and some other magnets set the film's thinning and inner displacements and each slab's far face, which DFT holds as they are. r²SCAN+rVV10 in our DFT code (PAW, 480 eV, dipole correction) relaxed up to 6 Å on each side of the interface, and the same atoms of each slab alone, for up to three pairs of endings. The values are those of the pair with the highest work of separation less the cost of its two cuts, which is the potential's less what the bare slabs gain in DFT. Band edges are those of the unstrained bulk crystals in HSE06, plus any spin–orbit shift from r²SCAN in VASP, lined up by the atoms' potentials in each slab's middle, and followed to the interface along any field there.", "check_against_measurements": {"summary": "The valence offsets were compared with published measurements on 103 pairs, whatever face was measured, and the conduction offsets on 40, many of them derived from measured gaps. They were 0.91 and 0.93 eV off (root mean square). Half of the valence offsets were within 0.38 eV, but 19 missed by over 1 eV, and the worst by 3.9 eV. Sorted afterwards, those with a face that is said to be made neutral by a partly filled plane, or with a warning of a field, did no better than predicting no change, and those with a gap of over 6 eV were about 1.2 eV off. The work and the dipole are unchecked. About a fifth of the library was added after this comparison: most of its magnets, ordered alloys and semimetals, every crystal of over 24 atoms, and those with Pr, Nd or a noble gas.", "properties": {"valence offset": {"bar": "missed, with a mean error in a change of 0.92 eV, against a bar of 0.35 and 1.76 for predicting no change", "least_change_taken_as_resolved": "0.95 eV"}, "conduction offset": {"bar": "missed, with a mean error in a change of 0.70 eV, against a bar of 0.35 and 1.42 for predicting no change", "least_change_taken_as_resolved": "0.95 eV"}}}, "known_limit": "Our DFT code often warns that a k-mesh, which is shifted off Γ, lacks the crystal's symmetry. For 107 bulk crystals with that warning, the HSE06 gaps were within 0.1 eV of VASP's. Its effect on the slabs is untested.", "warnings": ["Only those faces of CaSc₂O₄ that have small cells were tried, so it may have one of lower energy.", "Nothing tests how far the two crystals would react in time, or whether this interface could be grown. Other faces, endings or oxygen contents can give very different values."], "caution": "Some of these results are doubtful; see the notes after them.", "substrate": {"formula": "CaSc2O4", "space_group": "Pnma", "lattice_lengths_A": [9.422, 3.139, 11.103], "face": "(100)", "cells_in_the_ending": 1, "outer_planes_before_relaxing": "Ca, O at 0.3 Å, O at 1.1 Å, Sc₂O at 1.6 Å (the cut goes through a plane of Ca₂, and leaves it partly filled, with Ca)", "on_the_relaxed_bare_face": "each element's outermost atom lies at a depth of 0.0 Å for Ca, 0.1 Å for O and 1.3 Å for Sc", "hse06_gap_eV": 5.2, "r2scan_rvv10_gap_without_spin_orbit_coupling_eV": 3.99, "spin_orbit_coupling_included": false, "bare_ionisation_energy_eV": 5.53, "bare_electron_affinity_eV": 0.33}, "film": {"formula": "SiS2", "space_group": "Ibam", "lattice_lengths_A": [5.58, 9.494, 5.525], "face": "(100)", "cells_in_the_ending": 1, "outer_planes_before_relaxing": "S₂, Si₂ at 1.2 Å, S₂ at 2.3 Å, S₂ at 2.8 Å", "on_the_relaxed_bare_face": "each element's outermost atom lies at a depth of 0.0 Å for S and 1.2 Å for Si", "note": "The lattice lengths are the unstrained crystal's, and the bare levels the strained film's.", "hse06_gap_eV": 3.88, "r2scan_rvv10_gap_without_spin_orbit_coupling_eV": 3.13, "spin_orbit_coupling_included": false, "bare_ionisation_energy_eV": 6.88, "bare_electron_affinity_eV": 3.01}, "fit": "2 cells of SiS₂(100) on 3 of CaSc₂O₄(100), with [010] along [010], in 104.6 Å² and 252 atoms; the film is strained by +0.5% and −0.8% in the plane and +0.6% along its normal", "values": {"valence_offset_eV": -1.35, "conduction_offset_eV": -2.67, "work_of_separation_J_per_m2": 0.2, "shortest_distance_across_A": 2.85, "interface_dipole_eV": 0.01, "alignment": "staggered (type II), with the lower conduction edge in SiS₂ and the higher valence edge in CaSc₂O₄"}, "standard_errors": {}, "definitions": {"valence_offset_eV": "The film's valence edge less the substrate's.", "conduction_offset_eV": "The film's conduction edge less the substrate's.", "work_of_separation_J_per_m2": "The energy to part the interface into two relaxed slabs, with the film still strained.", "shortest_distance_across_A": "The shortest distance between an atom of the substrate and one of the film.", "interface_dipole_eV": "How far joining raises the film's levels against the substrate's, from where a common vacuum level puts them."}, "search": ["the learned potential PET-MAD, with D3's dispersion, relaxed 32 placings, and has a work of separation of 0.35 J/m² for this one", "CaSc₂O₄ ends, before relaxing and in one cell of its face, in Ca, O at 0.3 Å, O at 1.1 Å, Sc₂O at 1.6 Å (the cut goes through a plane of Ca₂, and leaves it partly filled, with Ca)", "SiS₂ ends, before relaxing and in one cell of its face, in S₂, Si₂ at 1.2 Å, S₂ at 2.3 Å, S₂ at 2.8 Å"], "other_endings": [], "bonding": "shortest distance across 2.85 Å (S–O, the film's atom first); contacts within 1.17 times their covalent radii and 0.7 Å of both atoms' shortest: S–Ca 1.9 per nm² at 2.96–3.12 Å", "structure": {"cell_A": [[9.418, 0.0, 0.0], [0.0, 11.103, 0.0], [0.0, 0.0, 53.76]], "symbols": "Ca O O Sc O Sc O O Sc Sc O O O Ca Ca O O Sc O Sc O O Sc Sc O O O Ca Ca O O Sc O Sc O O Sc Sc O O O Ca Ca O O O Sc Sc O O Sc Sc O O O Ca Ca O O Sc O Sc O O Sc Sc O O O Ca Ca O O Sc O Sc O O Sc Sc O O O Ca Ca O O Sc O Sc O O Sc Sc O O O Ca Ca O O O Sc Sc O O Sc Sc O O O Ca Ca O O Sc O Sc O O Sc Sc O O O Ca Ca O O Sc O Sc O O Sc Sc O O O Ca Ca O O Sc O Sc O O Sc Sc O O O Ca Ca O O O Sc Sc O O Sc Sc O O O Ca S S Si Si S S S S Si Si S S S S Si Si S S S S Si Si S S S S Si Si S S S S Si Si S S S S Si Si S S S S Si Si S S S S Si Si S S S S Si Si S S S S Si Si S S S S Si Si S S S S Si Si S S S S Si Si S S", "substrate_atoms": 168, "positions_from_the_learned_potential_A": [[2.36, 9.28, 7.08], [0.79, 7.64, 7.22], [0.79, 10.88, 7.78], [2.35, 1.17, 8.48], [2.36, 4.76, 8.39], [2.35, 6.74, 8.38], [0.78, 2.29, 8.95], [2.36, 8.76, 9.34], [0.79, 4.31, 9.58], [0.79, 9.88, 9.93], [0.79, 6.43, 9.83], [2.36, 0.26, 10.26], [2.35, 3.62, 11.06], [0.78, 1.82, 11.42], [2.36, 7.18, 11.46], [0.78, 9.2, 11.85], [0.78, 5.81, 12.62], [2.35, 4.36, 13.04], [2.35, 0.84, 13.04], [2.35, 9.86, 13.12], [0.78, 3.15, 13.6], [2.35, 7.95, 13.99], [0.78, 1.25, 14.46], [0.78, 6.74, 14.55], [0.78, 10.26, 14.55], [2.35, 5.29, 14.96], [2.35, 1.92, 15.75], [0.78, 3.85, 16.09], [2.35, 9.4, 16.2], [0.78, 7.47, 16.54], [0.78, 10.84, 17.33], [2.35, 1.19, 17.75], [2.35, 4.71, 17.75], [2.35, 6.8, 17.83], [0.78, 2.4, 18.31], [2.35, 8.7, 18.7], [0.78, 4.31, 19.17], [0.78, 9.91, 19.26], [0.78, 6.4, 19.26], [2.35, 0.26, 19.67], [2.35, 3.65, 20.45], [0.79, 1.63, 20.83], [2.35, 7.37, 20.88], [0.79, 9.17, 21.23], [0.79, 5.82, 22.04], [2.36, 0.87, 22.44], [2.35, 4.33, 22.38], [2.36, 9.87, 22.72], [0.79, 3.21, 22.95], [2.35, 7.84, 23.35], [0.79, 1.2, 23.89], [0.79, 6.71, 23.82], [0.78, 10.31, 23.9], [2.35, 5.31, 24.52], [2.36, 2.1, 25.08], [0.77, 3.71, 25.3], [5.5, 9.28, 7.08], [3.93, 7.64, 7.22], [3.93, 10.88, 7.78], [5.49, 1.17, 8.48], [5.49, 4.76, 8.39], [5.49, 6.74, 8.38], [3.92, 2.29, 8.95], [5.5, 8.76, 9.34], [3.93, 4.31, 9.58], [3.93, 9.88, 9.93], [3.93, 6.43, 9.83], [5.49, 0.26, 10.26], [5.49, 3.62, 11.06], [3.92, 1.82, 11.42], [5.5, 7.18, 11.46], [3.92, 9.2, 11.85], [3.92, 5.81, 12.62], [5.49, 4.36, 13.04], [5.49, 0.84, 13.04], [5.49, 9.86, 13.12], [3.92, 3.15, 13.6], [5.49, 7.95, 13.99], [3.92, 1.25, 14.46], [3.92, 6.74, 14.55], [3.92, 10.26, 14.55], [5.49, 5.29, 14.96], [5.49, 1.92, 15.75], [3.92, 3.85, 16.09], [5.49, 9.4, 16.2], [3.92, 7.47, 16.54], [3.92, 10.84, 17.33], [5.49, 1.19, 17.75], [5.49, 4.71, 17.75], [5.49, 6.8, 17.83], [3.92, 2.4, 18.31], [5.49, 8.7, 18.7], [3.92, 4.31, 19.17], [3.92, 9.91, 19.26], [3.92, 6.4, 19.26], [5.49, 0.26, 19.67], [5.49, 3.66, 20.44], [3.93, 1.63, 20.83], [5.5, 7.37, 20.88], [3.93, 9.18, 21.24], [3.91, 5.82, 22.02], [5.49, 0.88, 22.45], [5.5, 4.34, 22.38], [5.49, 9.87, 22.72], [3.92, 3.21, 22.95], [5.49, 7.85, 23.35], [3.92, 1.21, 23.91], [3.92, 6.71, 23.8], [3.93, 10.32, 23.92], [5.49, 5.3, 24.41], [5.49, 2.1, 25.07], [3.93, 3.75, 25.27], [8.64, 9.28, 7.08], [7.07, 7.64, 7.22], [7.07, 10.88, 7.78], [8.63, 1.17, 8.48], [8.63, 4.76, 8.39], [8.63, 6.74, 8.38], [7.06, 2.29, 8.95], [8.64, 8.76, 9.34], [7.07, 4.31, 9.58], [7.07, 9.88, 9.93], [7.07, 6.43, 9.83], [8.63, 0.26, 10.26], [8.63, 3.62, 11.06], [7.06, 1.82, 11.42], [8.64, 7.18, 11.46], [7.06, 9.2, 11.85], [7.06, 5.81, 12.62], [8.63, 4.36, 13.04], [8.63, 0.84, 13.04], [8.63, 9.86, 13.12], [7.06, 3.15, 13.6], [8.63, 7.95, 13.99], [7.06, 1.25, 14.46], [7.06, 6.74, 14.55], [7.06, 10.26, 14.55], [8.63, 5.29, 14.96], [8.63, 1.92, 15.75], [7.06, 3.85, 16.09], [8.63, 9.4, 16.2], [7.06, 7.47, 16.54], [7.06, 10.84, 17.33], [8.63, 1.19, 17.75], [8.63, 4.71, 17.75], [8.63, 6.8, 17.83], [7.06, 2.4, 18.31], [8.63, 8.7, 18.7], [7.06, 4.31, 19.17], [7.06, 9.91, 19.26], [7.06, 6.4, 19.26], [8.63, 0.26, 19.67], [8.64, 3.66, 20.44], [7.06, 1.64, 20.83], [8.63, 7.36, 20.89], [7.06, 9.17, 21.24], [7.07, 5.83, 22.04], [8.64, 0.87, 22.42], [8.64, 4.33, 22.38], [8.64, 9.87, 22.71], [7.06, 3.2, 22.93], [8.64, 7.84, 23.34], [7.08, 1.2, 23.89], [7.06, 6.73, 23.82], [7.07, 10.31, 23.91], [8.64, 5.3, 24.49], [8.64, 2.05, 24.99], [7.06, 3.75, 25.24], [5.85, 8.3, 46.68], [8.11, 5.52, 46.67], [6.97, 6.91, 45.51], [6.97, 9.69, 45.51], [8.1, 8.3, 44.35], [5.83, 5.52, 44.36], [1.15, 5.51, 43.79], [3.38, 8.29, 43.79], [2.26, 9.68, 42.62], [2.26, 6.9, 42.62], [3.38, 5.51, 41.45], [1.13, 8.29, 41.46], [5.86, 8.27, 40.97], [8.1, 5.5, 40.97], [6.98, 6.88, 39.8], [6.98, 9.66, 39.8], [8.1, 8.27, 38.63], [5.86, 5.5, 38.63], [1.15, 5.5, 38.16], [3.39, 8.27, 38.16], [2.27, 9.66, 36.99], [2.27, 6.88, 36.99], [3.39, 5.49, 35.82], [1.15, 8.27, 35.82], [5.86, 8.27, 35.36], [8.1, 5.5, 35.36], [6.98, 6.88, 34.19], [6.98, 9.66, 34.19], [8.1, 8.27, 33.02], [5.86, 5.5, 33.02], [1.12, 5.45, 32.5], [3.34, 8.28, 32.56], [2.24, 9.64, 31.34], [2.26, 6.87, 31.39], [3.44, 5.5, 30.24], [1.16, 8.22, 30.15], [5.6, 8.28, 29.47], [7.9, 5.57, 29.92], [6.79, 6.79, 28.55], [6.89, 9.56, 28.31], [7.88, 8.0, 27.17], [5.94, 11.07, 27.17], [5.85, 2.75, 46.68], [8.11, 11.08, 46.67], [6.97, 1.36, 45.51], [6.97, 4.14, 45.51], [8.1, 2.75, 44.35], [5.83, 11.08, 44.36], [1.15, 11.06, 43.79], [3.38, 2.74, 43.79], [2.26, 4.13, 42.62], [2.26, 1.35, 42.62], [3.38, 11.07, 41.45], [1.13, 2.74, 41.46], [5.86, 2.72, 40.97], [8.1, 11.05, 40.97], [6.98, 1.33, 39.8], [6.98, 4.11, 39.8], [8.1, 2.72, 38.63], [5.86, 11.05, 38.63], [1.15, 11.05, 38.16], [3.39, 2.72, 38.16], [2.27, 4.11, 36.99], [2.27, 1.33, 36.99], [3.39, 11.05, 35.82], [1.15, 2.72, 35.82], [5.86, 2.72, 35.36], [8.1, 11.05, 35.36], [6.98, 1.33, 34.19], [6.98, 4.11, 34.19], [8.1, 2.72, 33.02], [5.86, 11.05, 33.02], [1.08, 11.06, 32.44], [3.38, 2.68, 32.56], [2.31, 4.08, 31.37], [2.29, 1.31, 31.33], [3.4, 11.0, 30.17], [1.28, 2.73, 30.08], [5.81, 2.43, 29.86], [8.14, 10.78, 29.54], [7.0, 1.17, 28.56], [6.91, 3.98, 28.93], [8.22, 2.78, 27.76], [5.71, 5.19, 27.59]], "relaxed_positions_A": [[2.36, 9.28, 7.08], [0.79, 7.64, 7.22], [0.79, 10.88, 7.78], [2.35, 1.17, 8.48], [2.36, 4.76, 8.39], [2.35, 6.74, 8.38], [0.78, 2.29, 8.95], [2.36, 8.76, 9.34], [0.79, 4.31, 9.58], [0.79, 9.88, 9.93], [0.79, 6.43, 9.83], [2.36, 0.26, 10.26], [2.35, 3.62, 11.06], [0.78, 1.82, 11.42], [2.36, 7.18, 11.46], [0.78, 9.2, 11.85], [0.78, 5.81, 12.62], [2.35, 4.36, 13.04], [2.35, 0.84, 13.04], [2.35, 9.86, 13.12], [0.78, 3.15, 13.6], [2.35, 7.95, 13.99], [0.78, 1.25, 14.46], [0.78, 6.74, 14.55], [0.78, 10.26, 14.55], [2.35, 5.29, 14.96], [2.35, 1.92, 15.75], [0.78, 3.85, 16.09], [2.35, 9.4, 16.2], [0.78, 7.47, 16.54], [0.78, 10.84, 17.33], [2.35, 1.19, 17.75], [2.35, 4.71, 17.75], [2.35, 6.8, 17.83], [0.78, 2.4, 18.31], [2.35, 8.7, 18.7], [0.78, 4.31, 19.17], [0.78, 9.91, 19.26], [0.78, 6.4, 19.26], [2.35, 0.26, 19.67], [2.35, 3.65, 20.46], [0.79, 1.63, 20.82], [2.35, 7.36, 20.87], [0.79, 9.18, 21.25], [0.79, 5.82, 22.04], [2.36, 0.88, 22.45], [2.35, 4.33, 22.37], [2.36, 9.86, 22.72], [0.78, 3.22, 22.97], [2.35, 7.85, 23.36], [0.79, 1.19, 23.9], [0.79, 6.72, 23.82], [0.79, 10.31, 23.92], [2.35, 5.32, 24.51], [2.36, 2.1, 25.08], [0.78, 3.72, 25.23], [5.5, 9.28, 7.08], [3.93, 7.64, 7.22], [3.93, 10.88, 7.78], [5.49, 1.17, 8.48], [5.49, 4.76, 8.39], [5.49, 6.74, 8.38], [3.92, 2.29, 8.95], [5.5, 8.76, 9.34], [3.93, 4.31, 9.58], [3.93, 9.88, 9.93], [3.93, 6.43, 9.83], [5.49, 0.26, 10.26], [5.49, 3.62, 11.06], [3.92, 1.82, 11.42], [5.5, 7.18, 11.46], [3.92, 9.2, 11.85], [3.92, 5.81, 12.62], [5.49, 4.36, 13.04], [5.49, 0.84, 13.04], [5.49, 9.86, 13.12], [3.92, 3.15, 13.6], [5.49, 7.95, 13.99], [3.92, 1.25, 14.46], [3.92, 6.74, 14.55], [3.92, 10.26, 14.55], [5.49, 5.29, 14.96], [5.49, 1.92, 15.75], [3.92, 3.85, 16.09], [5.49, 9.4, 16.2], [3.92, 7.47, 16.54], [3.92, 10.84, 17.33], [5.49, 1.19, 17.75], [5.49, 4.71, 17.75], [5.49, 6.8, 17.83], [3.92, 2.4, 18.31], [5.49, 8.7, 18.7], [3.92, 4.31, 19.17], [3.92, 9.91, 19.26], [3.92, 6.4, 19.26], [5.49, 0.26, 19.67], [5.49, 3.65, 20.45], [3.93, 1.63, 20.82], [5.49, 7.37, 20.86], [3.93, 9.18, 21.25], [3.91, 5.82, 22.03], [5.49, 0.88, 22.46], [5.49, 4.35, 22.37], [5.49, 9.87, 22.71], [3.93, 3.22, 22.97], [5.49, 7.86, 23.37], [3.92, 1.21, 23.91], [3.92, 6.72, 23.8], [3.93, 10.32, 23.93], [5.49, 5.32, 24.42], [5.5, 2.09, 25.11], [3.93, 3.75, 25.24], [8.64, 9.28, 7.08], [7.07, 7.64, 7.22], [7.07, 10.88, 7.78], [8.63, 1.17, 8.48], [8.63, 4.76, 8.39], [8.63, 6.74, 8.38], [7.06, 2.29, 8.95], [8.64, 8.76, 9.34], [7.07, 4.31, 9.58], [7.07, 9.88, 9.93], [7.07, 6.43, 9.83], [8.63, 0.26, 10.26], [8.63, 3.62, 11.06], [7.06, 1.82, 11.42], [8.64, 7.18, 11.46], [7.06, 9.2, 11.85], [7.06, 5.81, 12.62], [8.63, 4.36, 13.04], [8.63, 0.84, 13.04], [8.63, 9.86, 13.12], [7.06, 3.15, 13.6], [8.63, 7.95, 13.99], [7.06, 1.25, 14.46], [7.06, 6.74, 14.55], [7.06, 10.26, 14.55], [8.63, 5.29, 14.96], [8.63, 1.92, 15.75], [7.06, 3.85, 16.09], [8.63, 9.4, 16.2], [7.06, 7.47, 16.54], [7.06, 10.84, 17.33], [8.63, 1.19, 17.75], [8.63, 4.71, 17.75], [8.63, 6.8, 17.83], [7.06, 2.4, 18.31], [8.63, 8.7, 18.7], [7.06, 4.31, 19.17], [7.06, 9.91, 19.26], [7.06, 6.4, 19.26], [8.63, 0.26, 19.67], [8.64, 3.65, 20.45], [7.06, 1.64, 20.82], [8.63, 7.36, 20.87], [7.06, 9.18, 21.25], [7.07, 5.83, 22.04], [8.64, 0.87, 22.44], [8.63, 4.34, 22.36], [8.64, 9.86, 22.71], [7.06, 3.21, 22.95], [8.64, 7.85, 23.35], [7.08, 1.2, 23.88], [7.06, 6.73, 23.81], [7.07, 10.32, 23.93], [8.63, 5.32, 24.5], [8.64, 2.04, 25.02], [7.06, 3.76, 25.2], [5.83, 8.27, 46.72], [8.08, 5.49, 46.7], [6.95, 6.88, 45.54], [6.95, 9.66, 45.54], [8.08, 8.27, 44.38], [5.8, 5.49, 44.4], [1.12, 5.48, 43.83], [3.36, 8.26, 43.82], [2.24, 9.65, 42.65], [2.24, 6.87, 42.65], [3.36, 5.48, 41.48], [1.11, 8.26, 41.49], [5.83, 8.24, 41.0], [8.07, 5.46, 41.01], [6.95, 6.85, 39.83], [6.95, 9.63, 39.83], [8.07, 8.24, 38.66], [5.83, 5.46, 38.66], [1.13, 5.46, 38.2], [3.36, 8.24, 38.2], [2.24, 9.63, 37.03], [2.24, 6.85, 37.03], [3.36, 5.46, 35.86], [1.12, 8.24, 35.86], [5.83, 8.24, 35.39], [8.07, 5.46, 35.39], [6.95, 6.85, 34.22], [6.95, 9.63, 34.22], [8.07, 8.24, 33.05], [5.83, 5.46, 33.05], [1.14, 5.46, 32.62], [3.38, 8.25, 32.58], [2.25, 9.62, 31.39], [2.26, 6.84, 31.43], [3.39, 5.44, 30.28], [1.15, 8.2, 30.22], [5.63, 8.3, 29.48], [7.92, 5.58, 29.92], [6.81, 6.81, 28.55], [6.9, 9.58, 28.29], [7.91, 8.02, 27.19], [5.95, 11.08, 27.11], [5.83, 2.72, 46.72], [8.08, 11.04, 46.7], [6.95, 1.33, 45.54], [6.95, 4.1, 45.54], [8.08, 2.72, 44.38], [5.8, 11.04, 44.4], [1.12, 11.03, 43.83], [3.36, 2.71, 43.82], [2.24, 4.09, 42.65], [2.24, 1.32, 42.65], [3.36, 11.03, 41.48], [1.11, 2.7, 41.49], [5.83, 2.69, 41.0], [8.07, 11.01, 41.01], [6.95, 1.3, 39.83], [6.95, 4.07, 39.83], [8.07, 2.69, 38.66], [5.83, 11.01, 38.66], [1.13, 11.01, 38.2], [3.36, 2.69, 38.2], [2.24, 4.08, 37.03], [2.24, 1.3, 37.03], [3.36, 11.01, 35.86], [1.12, 2.69, 35.86], [5.83, 2.69, 35.39], [8.07, 11.01, 35.39], [6.95, 1.3, 34.22], [6.95, 4.07, 34.22], [8.07, 2.69, 33.05], [5.83, 11.01, 33.05], [1.11, 11.0, 32.56], [3.39, 2.66, 32.63], [2.27, 4.06, 31.47], [2.27, 1.28, 31.42], [3.37, 11.01, 30.22], [1.16, 2.69, 30.27], [5.81, 2.44, 29.81], [8.15, 10.82, 29.52], [7.01, 1.2, 28.49], [6.93, 4.0, 28.9], [8.25, 2.81, 27.74], [5.7, 5.22, 27.61]], "largest_force_eV_per_A": 0.041}, "notes_on_the_results": {"warnings": ["CaSc₂O₄'s bare levels, and so the dipole, are those of its partly filled plane, and may be far from a real surface's. So may the line-up, where the crystals hardly bond."]}, "run_times": ["structure search with the learned potential PET-MAD and D3 (252 atoms): 489 s on 16 vCPUs (AMD EPYC).", "r²SCAN+rVV10 potentials and edges of a bulk crystal in our DFT code, 2 runs (6 to 28 atoms): 4 to 17 s each on 16 vCPUs (AMD EPYC, Intel Xeon).", "HSE06 band edges of a bulk crystal in our DFT code (28 atoms): 17 s on 60 vCPUs (AMD EPYC).", "HSE06 band edges of a bulk crystal in our DFT code (6 atoms): 7 s on 16 vCPUs (AMD EPYC).", "r²SCAN+rVV10 relaxation of a slab in our DFT code, 3 runs (84 to 252 atoms): 69 to 582 s each on 16 vCPUs (AMD EPYC, Intel Xeon).", "r²SCAN+rVV10 single point of a slab in our DFT code, 3 runs (84 to 252 atoms): 35 to 241 s each on 16 vCPUs (AMD EPYC, Intel Xeon)."]}